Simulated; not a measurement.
{"series": "Adsorption of F on TiN(111), beyond DFT", "what_changes": "how the surface is ended", "about": "These values are gathered from the members' own records, and the series may have further members that aren't given here. A pair of members is compared in the methods that have both. The methods disagree on it if two put it in opposite orders, each by more than any stated margin, and it's otherwise too close to tell if one is within that margin. Signs are counted likewise. A percentage is null where the mean size is within the margin. Agreement between methods doesn't show that they're right.", "quantities": [{"quantity": "adsorption energy, in eV", "methods_and_checks": ["Plane-wave PAW DFT, with one adsorbate in a periodic slab's cell. A learned potential proposed the poses, r²SCAN+rVV10 relaxed the best, and the other functionals took its lowest structure, which they relaxed again on metals and left as it was elsewhere, so another form may be lower in them. Each value is for the lowest structure found in which the adsorbate stays whole, counted from the clean slab and the free adsorbate, and is negative for binding. A member that reacted in every start, or in effect in its lowest structure, is missing. Reactions weren't searched for and no barrier was calculated, so a member with no remark on a lower product may be only metastable too. Members can also differ in their cell, as each one's coverage shows, and unlike surfaces in their slab's thickness and in how fully they're ended. The methods beyond DFT are single points on r²SCAN+rVV10's structures. The RPA takes the whole slab and PBEsol's orbitals, and rSE adds renormalised single excitations. A CCSD(T)-corrected value is RPA+rSE's on the slab, or failing that r²SCAN+rVV10's, plus CCSD(T)'s difference from it on a capped cluster."], "members": [{"member": "TiN(111), with a full layer of NH in the places of the next N", "note": "1.1 per nm²; F bonded to the surface's Ti at 1.78 Å, with 3 Ti–N bonds of the slab opened; in r²SCAN+rVV10 its class is unchecked against measurements; in RPA its class is unchecked against measurements", "RPA": -3.58, "r²SCAN+rVV10": -4.37, "rev-vdW-DF2": -4.38, "vdW-DF2": -4.91, "RPBE": -4.34}, {"member": "TiN(111), with a full layer of O in the places of the next N", "note": "1.1 per nm²; F bonded to the surface's Ti at 1.75 Å, with 3 Ti–N bonds of the slab opened; in r²SCAN+rVV10 its class is unchecked against measurements; in RPA its class is unchecked against measurements", "RPA": -4.3, "r²SCAN+rVV10": -5.09, "rev-vdW-DF2": -5.13, "vdW-DF2": -5.71, "RPBE": -5.07}, {"member": "TiN(111), with a full layer of O in the places of the next N, and H on one O in three", "note": "1.1 per nm²; F bonded to the surface's Ti at 1.77 Å, with 3 Ti–N bonds of the slab opened; in r²SCAN+rVV10 its class is unchecked against measurements; in RPA its class is unchecked against measurements", "RPA": -3.54, "r²SCAN+rVV10": -4.32, "rev-vdW-DF2": -4.41, "vdW-DF2": -4.97, "RPBE": -4.39}], "agreement": {"margin": 0.05, "all methods": {"on_each_member's_sign": {"agree": 3, "disagree": 0}, "on_each_pair's_order": {"agree": 2, "disagree": 0, "too_close_to_tell": 1}}, "r²SCAN+rVV10 against RPA": {"on_each_member's_sign": {"agree": 3, "disagree": 0}, "on_each_pair's_order": {"agree": 2, "disagree": 0, "too_close_to_tell": 1}, "mean_difference": -0.787, "mean_absolute_difference_as_percent_of_the_mean_size": 20.7, "mean_absolute_difference_in_changes_between_members_as_percent_of_their_mean_size": 1.3}, "rev-vdW-DF2 against RPA": {"on_each_member's_sign": {"agree": 3, "disagree": 0}, "on_each_pair's_order": {"agree": 2, "disagree": 0, "too_close_to_tell": 1}, "mean_difference": -0.833, "mean_absolute_difference_as_percent_of_the_mean_size": 21.9, "mean_absolute_difference_in_changes_between_members_as_percent_of_their_mean_size": 9.2}, "vdW-DF2 against RPA": {"on_each_member's_sign": {"agree": 3, "disagree": 0}, "on_each_pair's_order": {"agree": 2, "disagree": 0, "too_close_to_tell": 1}, "mean_difference": -1.39, "mean_absolute_difference_as_percent_of_the_mean_size": 36.5, "mean_absolute_difference_in_changes_between_members_as_percent_of_their_mean_size": 13.2}, "RPBE against RPA": {"on_each_member's_sign": {"agree": 3, "disagree": 0}, "on_each_pair's_order": {"agree": 2, "disagree": 0, "too_close_to_tell": 1}, "mean_difference": -0.793, "mean_absolute_difference_as_percent_of_the_mean_size": 20.8, "mean_absolute_difference_in_changes_between_members_as_percent_of_their_mean_size": 11.8}}}]}